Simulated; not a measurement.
{"reaction": "Cu(dmap)2 + CH3CH(CH3)OH → Cu(CH3CH(CH3)O)(dmap) + Hdmap", "what": "Protolysis in the gas: the CH3CH(CH3)O of CH3CH(CH3)OH takes the place of dmap on Cu, and that leaves with its H.", "abbreviations": {"Hdmap": "1-dimethylamino-2-propanol, C5H13NO", "dmap": "1-dimethylamino-2-propoxide, C5H12NO", "CH3CH(CH3)O": "isopropoxide"}, "about": "One reaction of two uncharged molecules in the gas. The first is a precursor for atomic layer or chemical vapour deposition, a fragment of one or the product of its earlier exchanges, and the other a co-reactant, etchant, by-product or radical that it may meet. Such reactions run where doses overlap, and are only analogues of those on a surface. The reaction was listed by rule, so the same pair may react faster in another way, and its molecules may never have been made. Each is taken as a monomer, though some, such as BH3 and many of Al's, dimerise. Formulas show which atoms are joined, and no multiple bonds.", "method": {"program": "PySCF 2.15.1, in Gaussian basis sets with density fitting. Elements beyond Kr have scalar-relativistic core potentials, and lighter ones no relativity.", "search": "The learned potential OrbMol-v2 searched each molecule's shapes, conformers and spins. It sought the path from random guesses with the bonds half made, and by drawing the free molecules together, and followed each saddle down on both sides. Isomers of one complex are taken to interconvert freely.", "structures": "The lowest few forms of each molecule and the lowest path's saddles were relaxed in ωB97X-D3(BJ), in def2-TZVP with def2-SVP on C and H. So were that path's intermediates, and the reactants' complex and the deepest one where the potential binds them by over 34 kJ/mol, in one whole spin. That functional also gave the harmonic vibrations (by finite differences), the dipoles, the Mayer bond orders and the Hirshfeld charges, whose free atoms are spherical, spin-restricted Hartree–Fock ones.", "energies": "Single points on those structures in def2-TZVPD, with no counterpoise correction. ωB97M-V is the main method, and each molecule has the spin that is lowest in it. Open shells are unrestricted, and so is a singlet saddle, pair's complex or molecule with a partly filled d shell, where ωB97X-D3(BJ) finds that lower. Those states were tested for stability only in that functional, from which the others start. The d⁰ molecules of Cr, Ru and Os were tested too, unless a doubt says otherwise, but are taken as open shells only where all four functionals prefer that by 8 kJ/mol or more, since exact exchange favours it. Other singlet molecules are restricted and untested. r²SCAN has no exact exchange, and usually puts barriers too low. Spin–orbit coupling is left out, but for the levels of free O, OH and halogen atoms, which are from separate first-order PBE0 runs in our DFT code.", "thermal_terms": "Ideal gases at 1 bar, of rigid rotors with unscaled harmonic vibrations, each in one conformer. The entropy of modes under about 100 cm⁻¹ is damped by Grimme's formula. All the methods share these terms.", "rates": "Transition-state theory from the free reactants over each saddle, with Eckart's tunnelling. That is in series with their meeting, as hard spheres 5 Å across, and with the products' parting, by detailed balance with such a meeting (or for a single product, with its falling apart at kT/h). They're forward rates, in the limit of high pressure, with any complex in a steady state. An error of 10 kJ/mol changes one eightfold at 300 °C. The shared entropies' error can be tenfold too, and isn't in the spread."}, "known_errors": ["Against measurements on small molecules, ωB97M-V missed three of our five marks. Its reaction enthalpies are off by 7 kJ/mol on average (8%) in 27 cases with no transition metal, which passed, and by 20 (24%) in 14 with one, which missed. Its 16 rates of abstraction are off threefold on average, which passed. Its 12 other rates are off twentyfold, and their changes between like cases by 106%, which missed. The worst are its only two of transition metals: Ti(NMe2)4 with NH3 is ten million times too slow, for no known reason, and Fe(CO)4 with H2, which changes spin, 20,000 times too fast. Its 20 activation energies are off by 7 kJ/mol (42%), which missed. In that order CCSD(T), which lacks that Ti case, is off by 6%, 16%, elevenfold, eightfold and 21%. Four more cases have no calculated rate. Nearly all the rates are of silanes and germanes, and none is of Mo, W, Ru, Rh or Ir, nor of an exchange between centres, a silylation, an addition to an oxo or a transfer of O.", "In 47 random cases with a rate, most of them small, a separate search from other random starts gave one over ten times higher in 1 (2%), by 300,000 times, and over ten times lower in 2.", "DFT refines only the potential's lowest saddle for a stage, unless that fails. "], "molecules": {"Cu(dmap)2": {"spin": "doublet", "reacting_bonds": ["Cu–O 1.88 Å, order 0.75; summed over that group's 2 donor atoms, 1.17"], "charges_e": ["Cu +0.57"], "dipole_D": 0.18, "symmetry_number": 2}, "CH3CH(CH3)OH": {"spin": "singlet", "reacting_bonds": ["H–O 0.96 Å, order 0.98"], "dipole_D": 1.7, "symmetry_number": 1}, "Cu(CH3CH(CH3)O)(dmap)": {"spin": "doublet", "reacting_bonds": ["Cu–O 1.80 Å, order 0.90"], "charges_e": ["Cu +0.60"], "dipole_D": 4.98, "symmetry_number": 1}, "Hdmap": {"spin": "singlet", "reacting_bonds": ["H–O 0.97 Å, order 0.96"], "dipole_D": 2.67, "symmetry_number": 1}}, "reaction_enthalpy_at_298_K_kJ_mol": {"ωB97M-V": 87.1, "PW6B95-D3(BJ)": 82.5, "PBE0-D3(BJ)": 80.8, "r²SCAN-D4": 83.1, "range": "6.3 kJ/mol, 8% of their mean size", "signs": "agree"}, "of_which_zero_point_kJ_mol": -1.8, "reaction_entropy_at_298_K_J_mol_K": 31.2, "ωB97M-V_reaction_free_energy_at_1_bar_kJ_mol": {"100 °C": 76.0, "200 °C": 73.8, "300 °C": 71.8, "400 °C": 69.8}, "paths": [{"whole_spin": "doublet", "tries": 208, "path": "The lowest found. A lower one may exist.", "stages": [{"saddle_between": "the reactants' complex and the products' complex, by descents on the potential, whose saddle is like this one", "imaginary_mode_cm-1": "272i", "enthalpy_over_the_free_reactants_at_298_K_kJ_mol": {"ωB97M-V": -14.2, "PW6B95-D3(BJ)": -9.9, "PBE0-D3(BJ)": -13.5, "r²SCAN-D4": -15.6, "range": "5.7 kJ/mol, 43% of their mean size", "signs": "agree"}, "of_which_zero_point_kJ_mol": -2.5, "entropy_at_298_K_J_mol_K": -198.9, "parting": ["Cu–N 2.05 Å, order 0.44; summed over that group's 2 donor atoms, 0.78", "H–O 1.32 Å, order 0.36"], "forming": ["Cu–O 2.16 Å, order 0.34", "H–O 1.12 Å, order 0.62"], "charge_on_the_first_reactants_atoms_e": 0.25, "spin_on_them": 1.0, "structure_Å": "Cu 0.00 0.00 0.00; C -0.84 -0.29 -3.95; H -0.22 -0.45 -4.85; H -1.12 0.77 -3.90; H -1.76 -0.88 -4.06; C -0.12 -0.71 -2.67; H 0.16 -1.78 -2.78; O -0.93 -0.52 -1.56; C 1.18 0.10 -2.51; H 0.94 1.17 -2.63; H 1.95 -0.18 -3.25; N 1.70 -0.07 -1.13; C 2.25 -1.41 -0.91; H 2.56 -1.50 0.14; H 1.48 -2.17 -1.12; H 3.12 -1.59 -1.57; C 2.70 0.94 -0.80; H 2.28 1.94 -0.96; H 2.98 0.84 0.26; H 3.60 0.83 -1.43; C 0.74 -0.22 4.25; H 0.64 0.87 4.34; H 1.79 -0.48 4.42; H 0.13 -0.69 5.04; C 0.31 -0.68 2.86; H 0.43 -1.78 2.80; O 1.13 -0.11 1.86; C -1.16 -0.32 2.61; H -1.29 0.76 2.78; H -1.83 -0.87 3.30; N -1.55 -0.59 1.21; C -1.79 -2.02 0.97; H -0.90 -2.60 1.24; H -2.65 -2.38 1.57; H -1.99 -2.16 -0.10; C -2.73 0.20 0.83; H -3.61 -0.07 1.45; H -2.50 1.27 0.96; H -2.95 0.01 -0.23; C -0.20 3.64 -0.51; H -1.30 3.59 -0.40; H 0.07 4.67 -0.78; H 0.08 2.97 -1.34; C 0.47 3.19 0.79; H 1.57 3.28 0.65; C 0.09 4.10 1.96; H 0.58 3.75 2.89; H -1.00 4.07 2.12; H 0.38 5.15 1.78; O 0.11 1.87 1.07; H 0.83 0.96 1.71"}], "lowest_complexes_found": [{"what": "the reactants' complex", "enthalpy_over_the_free_reactants_at_298_K_kJ_mol": {"ωB97M-V": -51.4, "PW6B95-D3(BJ)": -48.9, "PBE0-D3(BJ)": -51.6, "r²SCAN-D4": -51.1, "range": "2.7 kJ/mol, 5% of their mean size", "signs": "agree"}, "entropy_at_298_K_J_mol_K": -179.3, "parting": ["Cu–O 1.89 Å, order 0.64; summed over that group's 2 donor atoms, 1.05", "H–O 0.99 Å, order 0.90"], "forming": ["Cu–O 3.97 Å, order 0.00", "H–O 1.69 Å, order 0.11"], "charge_on_the_first_reactants_atoms_e": 0.11, "spin_on_them": 1.0}]}], "rates": {"°C": [100, 200, 300, 400], "log10_rate_constant_cm3_per_molecule_and_s": {"ωB97M-V": [-20.2, -17.7, -16.1, -15.7], "PW6B95-D3(BJ)": [-19.6, -17.2, -16.1, -16.0], "PBE0-D3(BJ)": [-19.3, -17.0, -15.8, -15.7], "r²SCAN-D4": [-19.7, -17.2, -15.8, -15.5], "range": [0.9, 0.7, 0.3, 0.5]}, "ωB97M-V_log10_chance_per_collision": [-10.7, -8.2, -6.7, -6.3], "ωB97M-V_limited_at_300_°C_by": "the products' parting, so this is only a ceiling, and the need to line up can make the real rate far lower", "ωB97M-V_tunnelling_factor_at_the_highest_saddle": [1.0, 1.0, 1.0, 1.0]}, "doubts": ["Some of these results are doubtful; see the notes after them."], "notes_on_the_results": {"doubts": ["Its highest saddle lies below the free reactants in electronic energy, where transition-state theory overstates the rate. No barrier was sought on the way into the complex before it."]}, "run_times": ["search over shapes, conformers and spins, with the learned potential OrbMol-v2, 2 runs (31 to 39 atoms): 154 to 197 s each on 16 vCPUs (AMD EPYC).", "ωB97X-D3(BJ) relaxations and vibrations, and single points in four functionals, in PySCF (39 atoms): 6,426 s on 32 vCPUs (AMD EPYC).", "search over shapes, conformers and spins, with the learned potential OrbMol-v2, 2 runs (12 to 20 atoms): 19 to 74 s each on 4 vCPUs (AMD EPYC).", "ωB97X-D3(BJ) relaxations and vibrations, and single points in four functionals, in PySCF (12 atoms): 201 s on 4 vCPUs (AMD EPYC).", "ωB97X-D3(BJ) relaxations and vibrations, and single points in four functionals, in PySCF (31 atoms): 6,881 s on 16 vCPUs (AMD EPYC).", "ωB97X-D3(BJ) relaxations and vibrations, and single points in four functionals, in PySCF (20 atoms): 757 s on 8 vCPUs (AMD EPYC).", "search for a reaction's path, with the learned potential OrbMol-v2 (51 atoms): 4,311 s on 16 vCPUs (AMD EPYC).", "ωB97X-D3(BJ) saddle search and vibrations, and single points in four functionals, in PySCF (51 atoms): 26,382 s on 32 vCPUs (AMD EPYC).", "ωB97X-D3(BJ) relaxation of a complex, its vibrations, and single points in four functionals, in PySCF (51 atoms): 23,829 s on 32 vCPUs (AMD EPYC).", "search for a reaction's path, with the learned potential OrbMol-v2 (51 atoms): 3,400 s on 32 vCPUs (AMD EPYC)."]}